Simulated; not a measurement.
{"formula": "CsBe2Cl5", "space_group": "C2", "property": "orbital make-up of the electronic states", "method": {"name": "r²SCAN+rVV10, with Löwdin's projections of the states", "program": "our DFT code", "known_error": "In our tests on 61 crystals, our DFT code and VASP agreed within 0.05 eV on a centre and 1 point on a share nine times in ten, but another choice of orbitals often changes a share by 10 to 60% of itself, and typically moves a centre by 0.1 eV, or by 0.3 for an early metal's d and 0.7 for a metal's p."}, "notes": ["Our DFT code projects the states on free atoms' orbitals, made orthogonal by Löwdin's method, and our own script averages over energy, so counts and shares are approximate.", "A shell's centre is the mean energy of the middle 80% of its filled states, over all its element's atoms, and its marks are the means around their 10% and 90% points. Its count includes its share of the bonds, so a formally empty shell has one too.", "Energies are from the valence-band top, and states are counted down to −17 eV. A shell may have gaps between its marks, so its centre is a mean and needn't be a level. Weight in a distant band can pull a mark far out, and the centre too.", "The shares of the highest filled and the lowest empty state are means over any states that are degenerate with them. Those within 0.3 eV can differ, since a flatter band nearby can outweigh that state.", "The empty d shell of Cs isn't projected on, so the other atoms' shares take in part of that weight.", "These states are calculated without spin–orbit coupling, which would split Cs 5p.", "The remaining notes are on the crystal's structure and ground state.", "The gap of a halide in r²SCAN+rVV10 is typically 25 to 35% too narrow, by our tests."], "caution": "Some of these results are doubtful; see the notes after them.", "structure": {"cell": {"a": 10.476, "b": 5.195, "c": 7.261, "beta": 100.38}, "sites": [["Cs", "2a", 0, 0, 0], ["Be", "4c", 0.1657, 0.6779, 0.5855], ["Cl", "2b", 0, 0.8965, 0.5], ["Cl", "4c", 0.165, 0.4981, 0.8208], ["Cl", "4c", 0.1839, 0.4433, 0.3655]], "relaxed_in": "r²SCAN+rVV10", "starting_structure": "a guess, made by putting other elements into another crystal's structure, and relaxing or resizing it with learned potentials"}, "values": {"filled_shells": {"Cs 5p": {"electrons_per_atom": 6.0, "centre_eV": -5.55, "lower_mark_eV": -5.6, "upper_mark_eV": -5.0}, "Cl 3p": {"electrons_per_atom": 5.4, "centre_eV": -1.44, "lower_mark_eV": -3.7, "upper_mark_eV": -0.2}}, "shares_within_0.3_eV_of_the_valence_band_top_percent": {"Cl 3p": 98, "the rest": 2}, "shares_within_0.3_eV_of_the_conduction_band_bottom_percent": {"Cl 3p": 6, "the rest": 94}, "shares_of_the_highest_filled_state_percent": {"Cl 3p": 98, "the rest": 2}, "shares_of_the_lowest_empty_state_percent": {"Cl 3p": 5, "the rest": 95}}, "ground_state": {"method": "r²SCAN+rVV10", "program": "our DFT code", "energy_above_hull_meV_per_atom": 0, "magnetic_order": "none"}, "notes_on_the_results": {"notes": ["The highest energy at which Cs 5p holds most of the states is −5.41 eV, and the next band begins 0.80 eV above that.", "The rest of the states lies in shells that aren't named, such as most elements' outer s, or in no orbital, as between the atoms. At the conduction-band bottom it is so large that the named shells are a poor description. Most metals' empty p shells aren't projected on, so their neighbours' counts and shares take in part of that weight."]}, "run_times": {"this_property": ["Our DFT code, r²SCAN+rVV10 single point with density of states (8 atoms, 144 k-points, 1,152-point k-mesh for the density of states): 34 s on 16 vCPUs (Intel Xeon)."]}}